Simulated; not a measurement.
{"subject": "The ideal tensile strength of the (30-31)[1-210] symmetric tilt boundary of Ru (hcp)", "series": ["Tensile strength of grain boundaries in Ru (hcp): symmetric tilt about [1-210]", "Tensile strength of grain boundaries in Ru (hcp): twins by 180° about the boundary's normal", "Tensile strength of the (30-31)[1-210] symmetric tilt boundary in hcp crystals"], "method": "Plane-wave PAW DFT in VASP 6.6.1 (our patched build, which its runs name), at 0 K, without vibrations or spin–orbit coupling. A periodic bicrystal is stretched along its boundaries' normal, with its width held at the bulk's and no shear strain, and its atoms are relaxed at each step. The strength is the highest normal stress on that path. r²SCAN, PBEsol and RPBE each have a path of their own, on their own lattice and with their own random shaking. The cell is too small for a crack or a dislocation to start locally, so this is an ideal strength, far above a real one. The cell has 60 sites, is 2.7 Å across at its narrowest, and has two equivalent boundaries about 12 Å apart. Their starting form was proposed by a search on potentials, relaxed by DFT in our DFT code, and scaled to VASP's lattice. Strains count from that clean cell's height. The steps are of 3% strain, until the stress has fallen by a fifth, or for three steps after its highest. A bicrystal goes on past such a fall while it has slid more than it has opened, and for up to six steps after its highest while its stress is rising again. Two more, of 1.5% and 0.75%, then start from the highest point so far, and from any earlier peak that it fell a fifth from. Each step's start is shaken by 0.02 Å, and relaxed without symmetry, by an optimiser of ours, to 0.008 eV/Å, or until its stress is 30% under the highest. So a stress that is marked as not fully relaxed shows only where we stopped, and might have fallen to nothing. No test for saddles follows, and the highest point usually lies slightly past an instability. The perfect crystal is stretched along the same direction, but unshaken and in its smallest cell, so no slip or longer wave can lower its strength. The datasets are Ru_pv, the cutoff is 450 eV, and the Gaussian smearing is 0.15 eV. The bicrystal's mesh is 11×2×1. Stresses are corrected for the basis's own (Pulay) stress, which was found from the bulk's energies, and is +0.2 GPa in r²SCAN. The k-points that are listed for the lattice's runs are counted before the crystal's symmetry reduced them. The paths have no spin. r²SCAN's highest point is also solved from a start with parallel moments on its transition metals, though a rough first run in PBEsol can remove weak ones.", "known_errors": "In our tests, other shaking and a finer k-mesh changed 15 strengths of six boundaries by a median 2%, but one by over 10% (Cu with Bi), and moved Cu's stresses before the peak by up to 9% of its strength, and Al's by about 5%. Merely rerunning an Ir boundary that rearranges changed its strength by up to 12%. Doubling the cell's narrow side lowered the strength of Mo's Σ5 (310) by 11%, and made the Σ3 (111) of Mo and W give way sooner too, but didn't change that of NiAl's Σ5 (310). A second code, our DFT code, with the unstretched cell's height and shear relaxed, gave seven r²SCAN strengths from 5% lower to 0.5% higher. ", "lab_check": "Ideal strengths of grain boundaries have no lab check, as real ones fail from flaws at far lower stresses.", "doubts": ["Some of these results are doubtful; see the notes after them."], "the_perfect_crystal": {"strain_percent_and_stress_GPa": {"r²SCAN": [[0.0, -0.1], [3.0, 16.2], [6.0, 28.4], [9.0, 37.2], [12.0, 43.4], [15.0, 47.3], [18.0, 49.1], [19.5, 49.3], [20.25, 49.2], [21.0, 49.0], [24.0, 47.4], [27.0, 44.9]], "PBEsol": [[0.0, 0.1], [3.0, 16.9], [6.0, 29.6], [9.0, 38.8], [12.0, 45.3], [15.0, 49.5], [18.0, 51.6], [21.0, 51.8], [21.75, 51.6], [22.5, 51.4], [24.0, 50.6], [27.0, 48.2], [30.0, 45.2]], "RPBE": [[0.0, 0.0], [3.0, 14.3], [6.0, 25.1], [9.0, 32.9], [12.0, 38.2], [15.0, 41.6], [18.0, 43.1], [19.5, 43.3], [20.25, 43.2], [21.0, 43.1], [24.0, 41.7], [27.0, 39.6]]}, "strength_GPa": {"r²SCAN": 49.3, "PBEsol": 51.8, "RPBE": 43.3}, "r²SCAN_at_the_highest_stress": {"mean_sideways_stress_GPa": 22.3, "shear_stress_on_the_plane_GPa": 0.3}}, "the_boundary": {"strain_percent_and_stress_GPa": {"r²SCAN": [[0.0, 0.1], [3.0, 12.9], [6.0, 21.0], [9.0, 24.6], [12.0, 28.3], [13.5, 30.1], [14.25, 30.6], [15.0, 19.5, "not fully relaxed"]], "PBEsol": [[0.0, 0.5], [3.0, 13.8], [6.0, 22.7], [9.0, 26.4], [12.0, 30.2], [15.0, 32.9], [15.75, 21.9, "not fully relaxed"], [16.5, 22.1, "not fully relaxed"], [18.0, 21.4, "not fully relaxed"]], "RPBE": [[0.0, 0.0], [3.0, 11.3], [6.0, 18.4], [9.0, 21.7], [12.0, 24.8], [13.5, 26.2], [14.25, 26.6], [15.0, 17.1, "not fully relaxed"]]}, "strength_GPa": {"r²SCAN": 30.6, "PBEsol": 32.9, "RPBE": 26.6}, "r²SCAN_at_the_highest_stress": {"mean_sideways_stress_GPa": 15.8, "shear_stress_on_the_plane_GPa": 0.0}, "r²SCAN_structures": {"most_stretched_bond": {"atoms": "Ru–Ru", "length_A": {"at_0_percent": 3.07, "at_the_highest_stress": 4.88}, "its_nearer_atom_from_a_boundary_A": 1.0}, "roomiest_hole": {"at_0_percent": {"radius_to_the_nearest_nucleus_A": 2.1, "that_atom's_first_distance_from_a_boundary_A": 1}, "at_the_highest_stress": {"radius_to_the_nearest_nucleus_A": 2.7, "that_atom's_first_distance_from_a_boundary_A": 1}, "at_15_percent_not_fully_relaxed": {"radius_to_the_nearest_nucleus_A": 3.0, "that_atom's_first_distance_from_a_boundary_A": 0}}, "largest_sideways_slip_between_neighbours_A": {"at_the_highest_stress": 0.8, "at_15_percent_not_fully_relaxed": 1.6}}}, "result": {"strength_GPa": {"r²SCAN": 30.6, "PBEsol": 32.9, "RPBE": 26.6}, "change_from_the_perfect_crystal_percent": {"r²SCAN": -38.0, "PBEsol": -36.4, "RPBE": -38.5}, "agreement": "The methods span 19% of the highest strength. In r²SCAN, PBEsol and RPBE it's weaker than the perfect crystal."}, "structure": {"about": "The bicrystal at its highest stress, relaxed in r²SCAN, in Cartesian Å. Its boundaries began near 0.5 and 0.0 of its height.", "cell": [[2.708, 0.0, 0.0], [-1.354, 13.019, 0.0], [0.0, 0.0, 26.752]], "atoms": ["Ru -0.67 11.11 1.00", "Ru 2.04 0.95 1.10", "Ru -0.67 6.86 1.84", "Ru 2.04 2.70 2.89", "Ru 0.69 9.16 2.14", "Ru 0.69 5.03 3.29", "Ru 0.69 11.62 3.30", "Ru 0.68 0.77 4.05", "Ru 0.69 7.47 4.38", "Ru -0.67 9.71 4.64", "Ru 0.69 3.18 5.24", "Ru 2.04 5.45 5.60", "Ru -0.67 11.98 6.05", "Ru 2.04 1.21 6.45", "Ru -0.67 7.81 6.77", "Ru 0.69 10.05 7.28", "Ru 2.04 3.64 7.70", "Ru 0.69 5.88 8.08", "Ru 0.69 12.44 8.47", "Ru 0.69 1.68 8.94", "Ru 0.69 8.19 9.35", "Ru -0.67 10.46 9.59", "Ru 0.69 4.02 10.16", "Ru 2.04 6.24 10.60", "Ru -0.66 12.81 10.86", "Ru 2.04 2.08 11.39", "Ru -0.66 8.76 11.65", "Ru 0.69 11.13 12.36", "Ru 2.04 4.36 12.98", "Ru 0.69 6.72 12.94", "Ru 2.04 1.91 14.37", "Ru -0.66 12.07 14.47", "Ru 2.04 6.16 15.22", "Ru -0.67 10.32 16.27", "Ru 0.69 3.85 15.52", "Ru 0.69 7.99 16.67", "Ru 0.68 1.40 16.67", "Ru 0.69 12.25 17.43", "Ru 0.68 5.54 17.75", "Ru 2.04 3.31 18.01", "Ru 0.69 9.83 18.62", "Ru -0.67 7.57 18.97", "Ru 2.04 1.04 19.42", "Ru -0.67 11.81 19.82", "Ru 2.04 5.21 20.14", "Ru 0.68 2.97 20.65", "Ru -0.67 9.38 21.08", "Ru 0.68 7.14 21.45", "Ru 0.68 0.58 21.85", "Ru 0.68 11.34 22.31", "Ru 0.68 4.83 22.72", "Ru 2.04 2.56 22.97", "Ru 0.68 9.00 23.54", "Ru -0.67 6.78 23.97", "Ru 2.03 0.21 24.24", "Ru -0.67 10.94 24.76", "Ru 2.03 4.26 25.02", "Ru 0.68 1.89 25.73", "Ru -0.67 8.66 26.36", "Ru 0.68 6.30 26.32"]}, "notes_on_the_results": {"doubts": ["Of its clean, unstrained form in our DFT code: few or none of the search's random starts led straight to this form, so a lower one may well exist.", "Of its clean, unstrained form in our DFT code: the grains are distorted even in their middles (an atom's neighbours lie up to 0.13 Å from their places), so the two boundaries interact."]}, "run_times": ["r²SCAN stresses of the perfect crystal, for its lattice, in VASP (2 atoms): 288 s on 16 vCPUs (Intel Xeon).", "PBEsol stresses of the perfect crystal, for its lattice, in VASP (2 atoms): 102 s on 16 vCPUs (Intel Xeon).", "RPBE stresses of the perfect crystal, for its lattice, in VASP (2 atoms): 102 s on 16 vCPUs (Intel Xeon).", "r²SCAN relaxation in VASP, 8 runs (60 atoms): 1,053 to 9,971 s each on 32 vCPUs (AMD EPYC, Intel Xeon).", "r²SCAN single point from other starting moments in VASP (60 atoms): 2,277 s on 32 vCPUs (AMD EPYC).", "PBEsol relaxation in VASP, 9 runs (60 atoms): 756 to 8,139 s each on 32 vCPUs (AMD EPYC, Intel Xeon).", "RPBE relaxation in VASP, 8 runs (60 atoms): 768 to 8,000 s each on 32 vCPUs (AMD EPYC, Intel Xeon).", "r²SCAN relaxation in VASP, 12 runs (2 atoms): 134 to 502 s each on 16 vCPUs (AMD EPYC, Intel Xeon).", "r²SCAN single point from other starting moments in VASP (2 atoms): 407 s on 16 vCPUs (AMD EPYC).", "PBEsol relaxation in VASP, 13 runs (2 atoms): 43 to 108 s each on 16 vCPUs (AMD EPYC, Intel Xeon).", "RPBE relaxation in VASP, 12 runs (2 atoms): 43 to 114 s each on 16 vCPUs (AMD EPYC, Intel Xeon)."]}